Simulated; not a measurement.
{"reaction": "Ta(N(CH3)2)5 + H → Ta(CH3NCH2)(N(CH3)2)4 + H2", "what": "Abstraction in the gas: H takes H from C.", "about": "One reaction of two uncharged molecules in the gas. The first is a precursor for atomic layer or chemical vapour deposition, a fragment of one or the product of its earlier exchanges, and the other a co-reactant, etchant, by-product or radical that it may meet. Such reactions run where doses overlap, and are only analogues of those on a surface. The reaction was listed by rule, so the same pair may react faster in another way, and its molecules may never have been made. Each is taken as a monomer, though some, such as BH3 and many of Al's, dimerise. Formulas show which atoms are joined, and no multiple bonds.", "method": {"program": "PySCF 2.15.1, in Gaussian basis sets with density fitting. Elements beyond Kr have scalar-relativistic core potentials, and lighter ones no relativity.", "search": "The learned potential OrbMol-v2 searched each molecule's shapes, conformers and spins. It sought the path from random guesses with the bonds half made, and by drawing the free molecules together, and followed each saddle down on both sides. Isomers of one complex are taken to interconvert freely.", "structures": "The lowest few forms of each molecule and the lowest path's saddles were relaxed in ωB97X-D3(BJ), in def2-TZVP with def2-SVP on C and H. So were that path's intermediates, and the reactants' complex and the deepest one where the potential binds them by over 34 kJ/mol, in one whole spin. That functional also gave the harmonic vibrations (by finite differences), the dipoles, the Mayer bond orders and the Hirshfeld charges, whose free atoms are spherical, spin-restricted Hartree–Fock ones.", "energies": "Single points on those structures in def2-TZVPD, with no counterpoise correction. ωB97M-V is the main method, and each molecule has the spin that is lowest in it. Open shells are unrestricted, and so is a singlet saddle, pair's complex or molecule with a partly filled d shell, where ωB97X-D3(BJ) finds that lower. Those states were tested for stability only in that functional, from which the others start. The d⁰ molecules of Cr, Ru and Os were tested too, unless a doubt says otherwise, but are taken as open shells only where all four functionals prefer that by 8 kJ/mol or more, since exact exchange favours it. Other singlet molecules are restricted and untested. r²SCAN has no exact exchange, and usually puts barriers too low. Spin–orbit coupling is left out, but for the levels of free O, OH and halogen atoms, which are from separate first-order PBE0 runs in our DFT code.", "thermal_terms": "Ideal gases at 1 bar, of rigid rotors with unscaled harmonic vibrations, each in one conformer. The entropy of modes under about 100 cm⁻¹ is damped by Grimme's formula. All the methods share these terms.", "rates": "Transition-state theory from the free reactants over each saddle, with Eckart's tunnelling. That is in series with their meeting, as hard spheres 5 Å across, and with the products' parting, by detailed balance with such a meeting (or for a single product, with its falling apart at kT/h). They're forward rates, in the limit of high pressure, with any complex in a steady state. An error of 10 kJ/mol changes one eightfold at 300 °C. The shared entropies' error can be tenfold too, and isn't in the spread."}, "known_errors": ["Against measurements on small molecules, ωB97M-V missed three of our five marks. Its reaction enthalpies are off by 7 kJ/mol on average (8%) in 27 cases with no transition metal, which passed, and by 20 (24%) in 14 with one, which missed. Its 16 rates of abstraction are off threefold on average, which passed. Its 12 other rates are off twentyfold, and their changes between like cases by 106%, which missed. The worst are its only two of transition metals: Ti(NMe2)4 with NH3 is ten million times too slow, for no known reason, and Fe(CO)4 with H2, which changes spin, 20,000 times too fast. Its 20 activation energies are off by 7 kJ/mol (42%), which missed. In that order CCSD(T), which lacks that Ti case, is off by 6%, 16%, elevenfold, eightfold and 21%. Four more cases have no calculated rate. Nearly all the rates are of silanes and germanes, and none is of Mo, W, Ru, Rh or Ir, nor of an exchange between centres, a silylation, an addition to an oxo or a transfer of O.", "In 47 random cases with a rate, most of them small, a separate search from other random starts gave one over ten times higher in 1 (2%), by 300,000 times, and over ten times lower in 2.", "DFT refines only the potential's lowest saddle for a stage, unless that fails. "], "molecules": {"Ta(N(CH3)2)5": {"spin": "singlet", "reacting_bonds": ["C–H 1.11 Å, order 0.95"], "charges_e": ["Ta +0.73", "C -0.07"], "dipole_D": 0.64, "symmetry_number": 2}, "H": {"spin": "doublet", "dipole_D": 0.0, "symmetry_number": 1}, "Ta(CH3NCH2)(N(CH3)2)4": {"spin": "doublet", "charges_e": ["Ta +0.73"], "dipole_D": 1.59, "symmetry_number": 1}, "H2": {"spin": "singlet", "reacting_bonds": ["H–H 0.76 Å, order 1.00"], "dipole_D": 0.0, "symmetry_number": 2}}, "reaction_enthalpy_at_298_K_kJ_mol": {"ωB97M-V": -66.3, "PW6B95-D3(BJ)": -74.9, "PBE0-D3(BJ)": -65.6, "r²SCAN-D4": -84.2, "range": "18.6 kJ/mol, 26% of their mean size", "signs": "agree"}, "of_which_zero_point_kJ_mol": -10.4, "reaction_entropy_at_298_K_J_mol_K": 31.5, "ωB97M-V_reaction_free_energy_at_1_bar_kJ_mol": {"100 °C": -78.1, "200 °C": -81.6, "300 °C": -85.2, "400 °C": -88.9}, "paths": [{"whole_spin": "doublet", "tries": 224, "path": "The lowest found. A lower one may exist.", "stages": [{"saddle_between": "the reactants' complex and the products' complex, by descents on the potential, whose saddle is like this one", "imaginary_mode_cm-1": "1047i", "enthalpy_over_the_free_reactants_at_298_K_kJ_mol": {"ωB97M-V": 9.8, "PW6B95-D3(BJ)": -1.4, "PBE0-D3(BJ)": -5.4, "r²SCAN-D4": -22.4, "range": "32.2 kJ/mol, 330% of their mean size", "signs": "differ"}, "of_which_zero_point_kJ_mol": -5.8, "entropy_at_298_K_J_mol_K": -89.6, "parting": ["C–H 1.25 Å, order 0.64"], "forming": ["H–H 1.10 Å, order 0.32"], "charge_on_the_first_reactants_atoms_e": 0.07, "spin_on_them": 0.47, "structure_Å": "Ta 0.00 0.00 0.00; C 0.64 -2.34 1.99; H 0.21 -3.35 1.92; H -0.04 -1.72 2.60; H 1.60 -2.43 2.53; N 0.83 -1.75 0.68; C 1.75 -2.46 -0.11; H 2.91 -2.24 0.29; H 1.66 -3.56 -0.05; H 1.77 -2.14 -1.16; C 1.72 0.70 2.34; H 1.82 0.01 3.21; H 2.41 0.34 1.56; H 2.07 1.70 2.68; N 0.35 0.76 1.85; C -0.56 1.15 2.91; H -0.46 0.47 3.79; H -1.60 1.10 2.57; H -0.35 2.17 3.27; C -1.32 -0.47 -2.63; H -1.07 0.60 -2.59; H -0.92 -0.88 -3.57; H -2.43 -0.55 -2.67; N -0.78 -1.17 -1.48; C -1.11 -2.58 -1.54; H -0.66 -3.07 -2.42; H -2.21 -2.73 -1.61; H -0.76 -3.09 -0.64; C -1.84 2.40 0.24; H -2.36 2.87 -0.61; H -0.83 2.83 0.30; H -2.38 2.69 1.16; N -1.77 0.96 0.07; C -3.08 0.35 0.04; H -3.01 -0.73 -0.16; H -3.72 0.81 -0.74; H -3.62 0.47 1.01; C 1.91 0.61 -2.30; H 1.72 1.35 -3.10; H 1.47 -0.35 -2.61; H 3.00 0.47 -2.21; N 1.33 1.04 -1.03; C 1.88 2.33 -0.62; H 1.65 3.11 -1.36; H 2.98 2.27 -0.51; H 1.45 2.63 0.35; H 3.90 -1.99 0.67"}], "lowest_complexes_found": [{"what": "the reactants' complex", "enthalpy_over_the_free_reactants_at_298_K_kJ_mol": {"ωB97M-V": -54.8, "PW6B95-D3(BJ)": -56.3, "PBE0-D3(BJ)": -55.5, "r²SCAN-D4": -71.0, "range": "16.2 kJ/mol, 27% of their mean size", "signs": "agree"}, "entropy_at_298_K_J_mol_K": -89.4, "parting": ["C–H 1.10 Å, order 0.94"], "forming": ["H–H 2.17 Å, order 0.00"], "other_bonds_between_the_two": ["Ta–H 1.82 Å, order 0.90"], "charge_on_the_first_reactants_atoms_e": 0.12, "spin_on_them": 0.92}]}], "rates": {"°C": [100, 200, 300, 400], "log10_rate_constant_cm3_per_molecule_and_s": {"ωB97M-V": [-12.2, -11.8, -11.6, -11.4], "PW6B95-D3(BJ)": [-10.8, -10.7, -10.7, -10.6], "PBE0-D3(BJ)": [-10.4, -10.4, -10.3, -10.3], "r²SCAN-D4": [-8.7, -8.8, -9.0, -9.1], "range": [3.5, 3.0, 2.6, 2.3]}, "ωB97M-V_log10_chance_per_collision": [-3.5, -3.2, -3.0, -2.8], "ωB97M-V_limited_at_300_°C_by": "a saddle", "ωB97M-V_tunnelling_factor_at_the_highest_saddle": [1.9, 1.5, 1.3, 1.2]}, "run_times": ["search over shapes, conformers and spins, with the learned potential OrbMol-v2, 2 runs (45 to 46 atoms): 223 to 239 s each on 16 vCPUs (Intel Xeon).", "ωB97X-D3(BJ) relaxations and vibrations, and single points in four functionals, in PySCF, 2 runs (45 to 46 atoms): 8,512 to 15,169 s each on 32 vCPUs (AMD EPYC).", "ωB97X-D3(BJ) relaxations and vibrations, and single points in four functionals, in PySCF, 2 runs (1 to 2 atoms): 3 to 8 s each on 4 vCPUs (AMD EPYC).", "search over shapes, conformers and spins, with the learned potential OrbMol-v2 (2 atoms): 12 s on 4 vCPUs (Intel Xeon).", "search for a reaction's path, with the learned potential OrbMol-v2 (47 atoms): 3,008 s on 16 vCPUs (AMD EPYC).", "ωB97X-D3(BJ) saddle search and vibrations, and single points in four functionals, in PySCF (47 atoms): 16,378 s on 32 vCPUs (AMD EPYC).", "ωB97X-D3(BJ) relaxation of a complex, its vibrations, and single points in four functionals, in PySCF (47 atoms): 17,245 s on 32 vCPUs (AMD EPYC).", "search for a reaction's path, with the learned potential OrbMol-v2 (47 atoms): 3,081 s on 32 vCPUs (AMD EPYC)."]}